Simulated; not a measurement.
{"material": "Fm-3m LaSe(100) on I4/mmm Ba₂HfS₄(001)", "family": "metals on semiconductors and insulators", "design": {"substrate": "Ba2HfS4", "film": "LaSe", "fit": 1}, "method": "One abrupt interface between two stoichiometric slabs in vacuum, at 0 K, with the film strained to the substrate. Indices are on the axes of each space group's standard setting. Each crystal was relaxed beforehand in r²SCAN+rVV10 in VASP. The learned potential PET-MAD ranked its faces and endings, and with D3 chose the arrangement, and but for magnetic metals and some other magnets set the film's thinning and inner displacements and each slab's far face, which DFT holds as they are. r²SCAN+rVV10 in our DFT code (PAW, 480 eV, dipole correction) relaxed up to 6 Å on each side of the interface, and the same atoms of each slab alone, for up to three pairs of endings. The values are those of the pair with the highest work of separation less the cost of its two cuts, which is the potential's less what the bare slabs gain in DFT. Band edges are those of the unstrained bulk crystals in HSE06, plus any spin–orbit shift from r²SCAN in VASP, lined up by the atoms' potentials in each slab's middle, and followed to the interface along any field there.", "check_against_measurements": {"summary": "The barriers were compared with published measurements on 249 pairs, whatever face was measured and with a pair's two barriers related by its measured gap, and were 0.45 eV off for electrons and 0.53 for holes (root mean square), with the largest misses on wide gaps. Their differences between two substrates under one metal beat predicting none, though for electrons only narrowly without the gaps of over 5 eV, but those between two metals on one substrate didn't: they were 0.44 eV off against 0.38, though 70% of those measured at 0.2 eV or more had the right sign. The works were compared with those of 62 pairs, mostly from liquid drops on ceramics or glass and then raised by 28% (the median by which the solid metals' calculated surface energies exceed their liquids' measured surface tensions), and were 0.76 J/m² too high on average, most of all on nitrides, SiC and diamond, and their differences were worse than predicting none (1.04 against 0.54 J/m²). The dipole is unchecked. Where two metals' barriers were calculated to differ by 0.65 eV or more, the measured difference was typically a third of that, so a ranking of metals is the calculation's, and may not hold in real contacts. The 25 electron barriers that were calculated at 0.6 eV or less, with 1.5 eV or more for holes, were 0.5 eV too low on average. About a fifth of the library was added after this comparison: most of its magnets, ordered alloys and semimetals, every crystal of over 24 atoms, and those with Pr, Nd or a noble gas. Eleven electron barriers with those metals, seven of them Cr's, were then 0.77 eV off, or 0.43 without Cr on BN, which was 2.2 eV too low. Three more were stopped unfinished.", "properties": {"electron barrier": {"bar": "missed, with an error in a change of substrate of 0.63 eV, against a bar of 0.40 and 1.31 for predicting no change", "least_change_taken_as_resolved": "0.65 eV"}, "hole barrier": {"bar": "missed, with an error in a change of substrate of 0.80 eV, against a bar of 0.40 and 1.71 for predicting no change", "least_change_taken_as_resolved": "0.8 eV"}}, "failed": {"a barrier's change between two metals on one substrate": "an error of 0.44 eV, against a bar of 0.40 and 0.38 for predicting no change", "work of separation": "an error in a change of 1.04 J/m², against a bar of 0.45 and 0.54 for predicting no change"}}, "known_limit": "Against measurements of liquid metals on crystals with a gap, this method's works of separation did worse than predicting no change. They are those of ideal, clean faces, and can be many times the measured ones, above all on diamond, SiC and nitrides. Our DFT code often warns that a k-mesh, which is shifted off Γ, lacks the crystal's symmetry. For 107 bulk crystals with that warning, the HSE06 gaps were within 0.1 eV of VASP's. Its effect on the slabs is untested.", "warnings": ["Nothing tests how far the two crystals would react in time, or whether this interface could be grown. Other faces, endings or oxygen contents can give very different values."], "caution": "Some of these results are doubtful; see the notes after them.", "substrate": {"formula": "Ba2HfS4", "space_group": "I4/mmm", "lattice_lengths_A": [4.922, 4.922, 15.737], "face": "(001)", "cells_in_the_ending": 1, "outer_planes_before_relaxing": "S, Ba at 0.3 Å, HfS₂ at 2.6 Å", "on_the_relaxed_bare_face": "each element's outermost atom lies at a depth of 0.0 Å for S, 0.4 Å for Ba and 2.5 Å for Hf", "hse06_gap_eV": 1.62, "r2scan_rvv10_gap_without_spin_orbit_coupling_eV": 1.15, "spin_orbit_coupling_included": true, "bare_ionisation_energy_eV": 4.9, "bare_electron_affinity_eV": 3.28}, "film": {"formula": "LaSe", "space_group": "Fm-3m", "lattice_lengths_A": [6.083, 6.083, 6.083], "face": "(100)", "cells_in_the_ending": 1, "outer_planes_before_relaxing": "LaSe, LaSe at 3.0 Å", "on_the_relaxed_bare_face": "each element's outermost atom lies at a depth of 0.0 Å for Se and 0.3 Å for La", "note": "The lattice lengths are the unstrained crystal's, and the bare levels the strained film's.", "bare_work_function_eV": 2.25}, "fit": "5 cells of LaSe(100) on 4 of Ba₂HfS₄(001), with [031] along [010], in 96.9 Å² and 124 atoms; the film is strained by +2.3% and +2.3% in the plane and −0.6% along its normal", "values": {"electron_barrier_eV": -0.67, "hole_barrier_eV": 2.3, "work_of_separation_J_per_m2": 0.72, "shortest_distance_across_A": 2.89, "interface_dipole_eV": -0.36}, "standard_errors": {"electron_barrier_eV": 0.67, "hole_barrier_eV": 0.67, "interface_dipole_eV": 0.67}, "definitions": {"electron_barrier_eV": "The substrate's conduction edge less the Fermi level.", "hole_barrier_eV": "The Fermi level less the substrate's valence edge.", "work_of_separation_J_per_m2": "The energy to part the interface into two relaxed slabs, with the film still strained.", "shortest_distance_across_A": "The shortest distance between an atom of the substrate and one of the film.", "interface_dipole_eV": "How far joining raises the film's levels against the substrate's, from where a common vacuum level puts them.", "standard_errors": "Rough allowances for tied endings, a field in a slab, charge in r²SCAN's bands or a semimetal's gap on the k-mesh. They aren't statistical, and leave out the method's own error."}, "search": ["the learned potential PET-MAD, with D3's dispersion, relaxed 32 placings, and has a work of separation of 0.80 J/m² for this one", "Ba₂HfS₄ ends, before relaxing and in one cell of its face, in S, Ba at 0.3 Å, HfS₂ at 2.6 Å", "LaSe ends, before relaxing and in one cell of its face, in LaSe, LaSe at 3.0 Å"], "other_endings": [], "bonding": "shortest distance across 2.89 Å (La–S, the film's atom first); contacts within 1.17 times their covalent radii and 0.7 Å of both atoms' shortest: La–S 4.1 per nm² at 2.89–2.90 Å, Se–Ba 1.0 per nm² at 3.37 Å, La–Ba 1.0 per nm² at 3.73 Å", "structure": {"cell_A": [[9.844, 0.0, 0.0], [0.0, 9.844, 0.0], [0.0, 0.0, 46.08]], "symbols": "S Ba Hf S S Ba S S Ba Hf S S Ba S S Ba Hf S S Ba S S Ba Hf S S Ba S S Ba Hf S S Ba S S Ba Hf S S Ba S S Ba Hf S S Ba S S Ba Hf S S Ba S S Ba Hf S S Ba S S Ba Hf S S Ba S S Ba Hf S S Ba S S Ba Hf S S Ba S La Se La Se La Se La Se La Se La Se La Se La Se La Se La Se La Se La Se La Se La Se La Se La Se La Se La Se La Se La Se", "substrate_atoms": 84, "positions_from_the_learned_potential_A": [[4.92, 4.92, 6.58], [2.46, 2.46, 6.99], [4.92, 4.92, 9.09], [2.46, 4.92, 9.14], [4.93, 2.46, 9.14], [2.46, 2.46, 11.37], [4.92, 4.92, 11.69], [2.46, 2.46, 14.44], [4.92, 4.92, 14.76], [2.46, 2.46, 17.0], [4.92, 2.46, 17.0], [2.46, 4.92, 17.0], [0.0, 0.0, 19.24], [2.46, 2.46, 19.56], [4.92, 4.92, 22.31], [2.46, 2.46, 22.63], [9.81, 9.78, 24.8], [2.41, 0.02, 24.83], [9.83, 2.41, 24.95], [2.48, 2.47, 26.93], [9.73, 9.48, 27.48], [4.92, 9.84, 6.58], [2.46, 7.38, 6.99], [4.92, 9.84, 9.09], [2.46, 9.84, 9.14], [4.93, 7.38, 9.14], [2.46, 7.38, 11.37], [4.92, 9.84, 11.69], [2.46, 7.38, 14.44], [4.92, 9.84, 14.76], [2.46, 7.38, 17.0], [4.92, 7.38, 17.0], [2.46, 9.84, 17.0], [0.0, 4.92, 19.24], [2.46, 7.38, 19.56], [4.92, 9.84, 22.31], [2.46, 7.38, 22.63], [0.06, 4.89, 24.8], [2.51, 4.9, 24.83], [9.83, 7.33, 24.83], [2.46, 7.39, 26.93], [0.36, 4.82, 27.48], [9.84, 4.92, 6.58], [7.39, 2.46, 6.99], [0.0, 4.92, 9.09], [7.38, 4.92, 9.14], [0.0, 2.46, 9.14], [7.38, 2.46, 11.37], [9.84, 4.92, 11.69], [7.38, 2.46, 14.44], [9.84, 4.92, 14.76], [7.38, 2.46, 17.0], [9.84, 2.46, 17.0], [7.38, 4.92, 17.0], [4.92, 0.0, 19.24], [7.38, 2.46, 19.56], [9.84, 4.92, 22.31], [7.38, 2.46, 22.63], [4.86, 0.03, 24.8], [7.34, 0.02, 24.95], [4.95, 2.51, 24.95], [7.39, 2.46, 26.88], [4.56, 0.1, 27.48], [9.84, 9.84, 6.58], [7.39, 7.38, 6.99], [0.0, 9.84, 9.09], [7.38, 9.84, 9.14], [0.0, 7.38, 9.14], [7.38, 7.38, 11.37], [9.84, 9.84, 11.69], [7.38, 7.38, 14.44], [9.84, 9.84, 14.76], [7.38, 7.38, 17.0], [9.84, 7.38, 17.0], [7.38, 9.84, 17.0], [4.92, 4.92, 19.24], [7.38, 7.38, 19.56], [9.84, 9.84, 22.31], [7.38, 7.38, 22.63], [4.96, 4.98, 24.8], [7.43, 4.9, 24.95], [4.94, 7.43, 24.83], [7.37, 7.39, 26.92], [5.02, 5.28, 27.48], [2.44, 7.38, 39.23], [3.43, 0.49, 39.5], [3.43, 0.49, 36.39], [2.44, 7.38, 36.35], [2.44, 7.38, 33.38], [3.44, 0.46, 33.3], [3.69, 0.36, 30.24], [2.45, 7.38, 30.27], [4.41, 3.44, 39.23], [5.4, 6.4, 39.5], [5.4, 6.4, 36.39], [4.41, 3.44, 36.35], [4.4, 3.41, 33.39], [5.37, 6.38, 33.3], [5.28, 6.13, 30.23], [4.29, 3.28, 30.33], [8.35, 5.41, 39.23], [9.34, 8.37, 39.5], [9.33, 8.37, 36.39], [8.35, 5.41, 36.35], [8.32, 5.42, 33.39], [9.36, 8.38, 33.3], [9.46, 8.63, 30.23], [8.19, 5.53, 30.33], [0.47, 1.47, 39.23], [1.46, 4.43, 39.5], [1.46, 4.43, 36.39], [0.47, 1.48, 36.35], [0.48, 1.5, 33.39], [1.44, 4.46, 33.3], [1.19, 4.54, 30.23], [0.58, 1.63, 30.34], [6.38, 9.35, 39.23], [7.37, 2.46, 39.5], [7.37, 2.46, 36.39], [6.38, 9.35, 36.35], [6.41, 9.34, 33.39], [7.36, 2.46, 33.49], [7.36, 2.46, 30.7], [6.54, 9.24, 30.34]], "relaxed_positions_A": [[4.92, 4.92, 6.58], [2.46, 2.46, 6.99], [4.92, 4.92, 9.09], [2.46, 4.92, 9.14], [4.93, 2.46, 9.14], [2.46, 2.46, 11.37], [4.92, 4.92, 11.69], [2.46, 2.46, 14.44], [4.92, 4.92, 14.76], [2.46, 2.46, 17.0], [4.92, 2.46, 17.0], [2.46, 4.92, 17.0], [0.0, 0.0, 19.24], [2.46, 2.46, 19.56], [4.92, 4.92, 22.31], [2.46, 2.46, 22.63], [9.82, 9.79, 24.83], [2.41, 0.02, 24.81], [9.82, 2.42, 24.95], [2.47, 2.47, 26.89], [9.75, 9.48, 27.49], [4.92, 9.84, 6.58], [2.46, 7.38, 6.99], [4.92, 9.84, 9.09], [2.46, 9.84, 9.14], [4.93, 7.38, 9.14], [2.46, 7.38, 11.37], [4.92, 9.84, 11.69], [2.46, 7.38, 14.44], [4.92, 9.84, 14.76], [2.46, 7.38, 17.0], [4.92, 7.38, 17.0], [2.46, 9.84, 17.0], [0.0, 4.92, 19.24], [2.46, 7.38, 19.56], [4.92, 9.84, 22.31], [2.46, 7.38, 22.63], [0.05, 4.9, 24.83], [2.51, 4.91, 24.81], [9.83, 7.33, 24.81], [2.46, 7.38, 26.9], [0.36, 4.83, 27.49], [9.84, 4.92, 6.58], [7.39, 2.46, 6.99], [0.0, 4.92, 9.09], [7.38, 4.92, 9.14], [0.0, 2.46, 9.14], [7.38, 2.46, 11.37], [9.84, 4.92, 11.69], [7.38, 2.46, 14.44], [9.84, 4.92, 14.76], [7.38, 2.46, 17.0], [9.84, 2.46, 17.0], [7.38, 4.92, 17.0], [4.92, 0.0, 19.24], [7.38, 2.46, 19.56], [9.84, 4.92, 22.31], [7.38, 2.46, 22.63], [4.87, 0.03, 24.83], [7.34, 0.03, 24.95], [4.95, 2.5, 24.95], [7.39, 2.46, 26.9], [4.55, 0.09, 27.49], [9.84, 9.84, 6.58], [7.39, 7.38, 6.99], [0.0, 9.84, 9.09], [7.38, 9.84, 9.14], [0.0, 7.38, 9.14], [7.38, 7.38, 11.37], [9.84, 9.84, 11.69], [7.38, 7.38, 14.44], [9.84, 9.84, 14.76], [7.38, 7.38, 17.0], [9.84, 7.38, 17.0], [7.38, 9.84, 17.0], [4.92, 4.92, 19.24], [7.38, 7.38, 19.56], [9.84, 9.84, 22.31], [7.38, 7.38, 22.63], [4.95, 4.97, 24.83], [7.43, 4.9, 24.95], [4.94, 7.43, 24.81], [7.38, 7.38, 26.89], [5.01, 5.29, 27.49], [2.44, 7.38, 39.25], [3.43, 0.49, 39.53], [3.43, 0.49, 36.41], [2.44, 7.38, 36.38], [2.44, 7.38, 33.39], [3.44, 0.46, 33.31], [3.66, 0.4, 30.23], [2.45, 7.38, 30.27], [4.41, 3.44, 39.25], [5.4, 6.4, 39.53], [5.4, 6.4, 36.41], [4.41, 3.44, 36.38], [4.42, 3.41, 33.37], [5.37, 6.39, 33.31], [5.31, 6.17, 30.23], [4.31, 3.31, 30.33], [8.35, 5.41, 39.25], [9.34, 8.37, 39.53], [9.34, 8.36, 36.41], [8.35, 5.41, 36.38], [8.32, 5.41, 33.37], [9.36, 8.37, 33.31], [9.42, 8.59, 30.23], [8.22, 5.5, 30.33], [0.47, 1.47, 39.25], [1.46, 4.43, 39.53], [1.46, 4.43, 36.41], [0.47, 1.47, 36.38], [0.47, 1.51, 33.37], [1.45, 4.45, 33.31], [1.23, 4.51, 30.23], [0.56, 1.61, 30.34], [6.38, 9.35, 39.25], [7.37, 2.46, 39.53], [7.37, 2.46, 36.41], [6.38, 9.35, 36.38], [6.41, 9.36, 33.37], [7.37, 2.46, 33.49], [7.36, 2.46, 30.63], [6.51, 9.25, 30.34]], "largest_force_eV_per_A": 0.029}, "notes_on_the_results": {"warnings": ["The Fermi level has reached r²SCAN's own conduction band, whose carriers hold it back, so the barriers are less sure. The edges are read just behind the relaxed atoms.", "A negative barrier's size isn't reliable, since the edges were corrected after the charge had settled, and the k-mesh misses the band's extremum. It means that there is little or no barrier, and that the other is about the gap."]}, "run_times": ["structure search with the learned potential PET-MAD and D3 (124 atoms): 113 s on 16 vCPUs (AMD EPYC).", "r²SCAN+rVV10 potentials and edges of a bulk crystal in our DFT code (7 atoms): 10 s on 16 vCPUs (AMD EPYC).", "HSE06 band edges of a bulk crystal in our DFT code (7 atoms): 9 s on 16 vCPUs (AMD EPYC).", "r²SCAN+rVV10 relaxation of a slab in our DFT code, 3 runs (40 to 124 atoms): 56 to 258 s each on 16 vCPUs (AMD EPYC).", "r²SCAN+rVV10 single point of a slab in our DFT code, 3 runs (40 to 124 atoms): 22 to 301 s each on 16 vCPUs (AMD EPYC)."]}